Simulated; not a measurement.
{"material": "P6₃/mmc Sr(10-10) on C2/m HgCdO₂(100)", "family": "metals on semiconductors and insulators", "design": {"substrate": "HgCdO2", "film": "Sr", "fit": 1}, "method": "Our DFT code. r²SCAN+rVV10 with PAW at 480 eV and a dipole correction, on two stoichiometric slabs that meet at one interface, in vacuum. A metal's slab is about 12 Å thick, and another's about 18 to 22 Å, or less in the densest crystals. The learned potential PET-MAD, with D3, thins the strained film, relaxes each slab's far face, and searches the placings of a few stored endings. It moves a magnetic metal, and some other magnets, only as a whole, and those thin as a usual metal does. For up to three pairs of endings, DFT then relaxes up to 6 Å on each side of the interface, with the rest of the film rigid, and the same atoms of each slab alone. The values are those of the pair with the highest work of separation less the cost of its two cuts, which is the potential's less what the bare slabs gain in DFT. Band edges are the unstrained bulk crystals' in HSE06, plus spin–orbit shifts from r²SCAN in VASP where an element is as heavy as Cu (in a magnet, only with Se, Br, Te or I). They are lined up by the atoms' potentials in each slab's middle, and followed to the interface along any field there. Where a metal's carriers enter r²SCAN's own bands, they are read just behind the relaxed atoms. The crystals were relaxed once beforehand in VASP's r²SCAN+rVV10, and PET-MAD ranked their faces.", "check_against_measurements": {"summary": "The barriers were compared with published measurements on 249 pairs, whatever face was measured and with a pair's two barriers related by its measured gap, and were 0.45 eV off for electrons and 0.53 for holes (root mean square), with the largest misses on wide gaps. Their differences between two substrates under one metal beat predicting none, though for electrons only narrowly without the gaps of over 5 eV, but those between two metals on one substrate didn't: they were 0.44 eV off against 0.38, though 70% of those measured at 0.2 eV or more had the right sign. The works were compared with those of 62 pairs, mostly from liquid drops on ceramics or glass and then raised by 28% (the median by which the solid metals' calculated surface energies exceed their liquids' measured surface tensions), and were 0.76 J/m² too high on average, most of all on nitrides, SiC and diamond, and their differences were worse than predicting none (1.04 against 0.54 J/m²). The dipole is unchecked. Where two metals' barriers were calculated to differ by 0.65 eV or more, the measured difference was typically a third of that, so a ranking of metals is the calculation's, and may not hold in real contacts. The 25 electron barriers that were calculated at 0.6 eV or less, with 1.5 eV or more for holes, were 0.5 eV too low on average. About a fifth of the library was added after this comparison: most of its magnets, ordered alloys and semimetals, every crystal of over 24 atoms, and those with Pr, Nd or a noble gas. Eleven electron barriers with those metals, seven of them Cr's, were then 0.77 eV off, or 0.43 without Cr on BN, which was 2.2 eV too low. Three more were stopped unfinished.", "properties": {"electron barrier": {"bar": "missed, with an error in a change of substrate of 0.63 eV, against a bar of 0.40 and 1.31 for predicting no change", "least_change_taken_as_resolved": "0.65 eV"}, "hole barrier": {"bar": "missed, with an error in a change of substrate of 0.80 eV, against a bar of 0.40 and 1.71 for predicting no change", "least_change_taken_as_resolved": "0.8 eV"}}, "failed": {"a barrier's change between two metals on one substrate": "an error of 0.44 eV, against a bar of 0.40 and 0.38 for predicting no change", "work of separation": "an error in a change of 1.04 J/m², against a bar of 0.45 and 0.54 for predicting no change"}}, "known_limit": "Against measurements of liquid metals on crystals with a gap, this method's works of separation did worse than predicting no change. They are those of ideal, clean faces, and can be many times the measured ones, above all on diamond, SiC and nitrides. Our DFT code often warns that a k-mesh, which is shifted off Γ, lacks the crystal's symmetry. For 107 bulk crystals with that warning, the HSE06 gaps were within 0.1 eV of VASP's. Its effect on the slabs is untested.", "no_result": "In the learned potential PET-MAD the two crystals' atoms mix at once, so the search found no abrupt interface.", "run_times": ["r²SCAN+rVV10 potentials and edges of a bulk crystal in our DFT code (4 atoms): 4 s on 16 vCPUs (AMD EPYC).", "HSE06 band edges of a bulk crystal in our DFT code (4 atoms): 6 s on 16 vCPUs (AMD EPYC)."]}